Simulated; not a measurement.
{"series": "Single impacts of Ar at 50 eV on Mo(110), at 75° from the normal, aimed at point 2 of an evenly scattered sequence", "what_changes": "the surface's ending or coverage, and with it the atoms at the aim", "about": "These values are gathered from the members' own records, and the series may have further members that aren't given here. A pair of members is compared in the methods that have both. The methods disagree on it if two put it in opposite orders, each by more than any stated margin, and it's otherwise too close to tell if one is within that margin. Signs are counted likewise. A percentage is null where the mean size is within the margin. Agreement between methods doesn't show that they're right.", "quantities": [{"quantity": "the share of its energy that the projectile takes away, in %", "methods_and_checks": [{"for": ["Mo(110), with half a layer of O in threefold hollows (2×1)"], "about": "Each value is from one trajectory of a neutral atom into a slab at rest, by Born–Oppenheimer dynamics in VASP in the functional that is named. It hasn't been checked against measurements. The periodic cells are small, which can change what leaves and the damage. Such cells were tested against much larger ones with Ar, on a learned potential. Where either cell lost an atom off its top, both lost as many in about 70%. The counts of broken bonds differed by 28% of their mean. Bonds are judged by distance."}, {"for": ["bare Mo(110)"], "about": "Each value is from one trajectory of a neutral atom into a slab at rest, by Born–Oppenheimer dynamics in VASP in the functional that is named. In r²SCAN this method passed our check against measured scattering and trapping of noble gases on Pt and W, which doesn't test damage or sputtering. The periodic cells are small, which can change what leaves and the damage. Such cells were tested against much larger ones with Ar, on a learned potential. Where either cell lost an atom off its top, both lost as many in about 70%. The counts of broken bonds differed by 28% of their mean. Bonds are judged by distance."}], "members": [{"member": "Mo(110), with half a layer of O in threefold hollows (2×1)", "note": "In r²SCAN: The Ar is reflected, and keeps 43.69 eV (87.4% of its energy). Nothing else leaves within 217 fs. Once relaxed, atoms of the slab that have moved by over 1 Å: 1 O (it began 1.1 Å above the host's top). The furthest move is 2.53 Å. Bonds between its remaining atoms that are broken: 2 Mo–O. New ones: 2 Mo–O (2.05 to 2.06 Å).", "r²SCAN": 87.4}, {"member": "bare Mo(110)", "note": "In r²SCAN: The Ar is reflected, and keeps 48.46 eV (96.9% of its energy). Nothing else leaves within 217 fs. No bond is left broken or new. Its own record lists a doubt.", "r²SCAN": 96.9}]}, {"quantity": "the projectile's greatest depth beneath the top layer of Mo atoms, in Å", "methods_and_checks": [{"for": ["Mo(110), with half a layer of O in threefold hollows (2×1)"], "about": "Each value is from one trajectory of a neutral atom into a slab at rest, by Born–Oppenheimer dynamics in VASP in the functional that is named. It hasn't been checked against measurements. That layer's height is the one above which the slab at rest has about one such atom per 30 Å²."}, {"for": ["bare Mo(110)"], "about": "Each value is from one trajectory of a neutral atom into a slab at rest, by Born–Oppenheimer dynamics in VASP in the functional that is named. In r²SCAN this method passed our check against measured scattering and trapping of noble gases on Pt and W, which doesn't test damage or sputtering. That layer's height is the one above which the slab at rest has about one such atom per 30 Å²."}], "members": [{"member": "Mo(110), with half a layer of O in threefold hollows (2×1)", "note": "Its highest Mo, which is bonded to 10 Mo and 2 O, lies 0.0 Å above that layer, and its highest atom of any kind 1.1 Å.", "r²SCAN": -2.49}, {"member": "bare Mo(110)", "note": "Its highest Mo, which is bonded to 10 Mo, lies 0.0 Å above that layer, and its highest atom of any kind 0.0 Å. Its own record lists a doubt.", "r²SCAN": -1.73}]}, {"quantity": "the greatest kinetic energy of any of the slab's atoms, in eV", "methods_and_checks": [{"for": ["Mo(110), with half a layer of O in threefold hollows (2×1)"], "about": "Each value is from one trajectory of a neutral atom into a slab at rest, by Born–Oppenheimer dynamics in VASP in the functional that is named. It hasn't been checked against measurements."}, {"for": ["bare Mo(110)"], "about": "Each value is from one trajectory of a neutral atom into a slab at rest, by Born–Oppenheimer dynamics in VASP in the functional that is named. In r²SCAN this method passed our check against measured scattering and trapping of noble gases on Pt and W, which doesn't test damage or sputtering."}], "members": [{"member": "Mo(110), with half a layer of O in threefold hollows (2×1)", "r²SCAN": 1.88}, {"member": "bare Mo(110)", "note": "Its own record lists a doubt.", "r²SCAN": 0.58}]}, {"quantity": "the potential energy at the step with the greatest force on the projectile, in eV", "methods_and_checks": ["Single points in VASP on structures from one r²SCAN trajectory for each member, counted from the slab at rest and the projectile far away. All the methods share those structures, and what an impact leaves is partly chance, so their agreement doesn't make a jump between members a trend. No such energy has been checked against a measurement."], "members": [{"member": "Mo(110), with half a layer of O in threefold hollows (2×1)", "r²SCAN": 4.99, "r²SCAN+rVV10": 4.8, "PBEsol": 4.56, "RPBE": 5.43}, {"member": "bare Mo(110)", "note": "Its own record lists a doubt.", "r²SCAN": 3.68, "r²SCAN+rVV10": 3.47, "PBEsol": 3.17, "RPBE": 4.32}], "agreement": {"margin": 0.2, "all methods": {"on_each_member's_sign": {"agree": 2, "disagree": 0}, "on_each_pair's_order": {"agree": 1, "disagree": 0}}, "r²SCAN+rVV10 against r²SCAN": {"on_each_member's_sign": {"agree": 2, "disagree": 0}, "on_each_pair's_order": {"agree": 1, "disagree": 0}, "mean_difference": -0.2, "mean_absolute_difference_as_percent_of_the_mean_size": 4.6, "mean_absolute_difference_in_changes_between_members_as_percent_of_their_mean_size": 1.5}, "PBEsol against r²SCAN": {"on_each_member's_sign": {"agree": 2, "disagree": 0}, "on_each_pair's_order": {"agree": 1, "disagree": 0}, "mean_difference": -0.47, "mean_absolute_difference_as_percent_of_the_mean_size": 10.8, "mean_absolute_difference_in_changes_between_members_as_percent_of_their_mean_size": 6.1}, "RPBE against r²SCAN": {"on_each_member's_sign": {"agree": 2, "disagree": 0}, "on_each_pair's_order": {"agree": 1, "disagree": 0}, "mean_difference": 0.54, "mean_absolute_difference_as_percent_of_the_mean_size": 12.5, "mean_absolute_difference_in_changes_between_members_as_percent_of_their_mean_size": 15.3}}}]}